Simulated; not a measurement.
{"material": "amorphous Si₅₅Y₃₈Al₇ oxide", "family": "silicate, aluminate and oxynitride glasses", "design": {"Al": 7, "Mg": 0, "Sr": 0, "La": 0, "Y": 38, "Sc": 0, "Ta": 0, "Ti": 0, "nitrogen": 0}, "nominal_atomic_percent": {"Si": 19.82, "Y": 13.69, "Al": 2.52, "O": 63.96}, "method": "One small cell of this glass, which a learned potential quenched from the melt. r²SCAN in the DFT code relaxed the atoms without spin, in a cell whose volume the potential had set, and HSE06 was run on the result. A gap lies between a cell's highest filled and lowest empty levels at Γ, so tail and defect states count. The formation energy is from the elements' crystals and O₂ and N₂ molecules, with no correction. The quench is many orders of magnitude faster than any real melt's, and the glass has no hydrogen or pores, so a deposited film may be denser or lighter. This composition may crystallise or unmix when it is really melted.", "check_against_measurements": "None of these values has been checked against measurements.", "atoms_in_the_cell": {"Al": 2, "O": 50, "Si": 16, "Y": 10}, "shows_crystalline_order": false, "formation_energy_ev_per_atom": -3.249, "r2scan_gap_ev": 4.662, "hse06_gap_ev": 5.7, "relaxation": {"converged": true, "steps": 8, "energy_change_ev": -0.113, "largest_force_left_ev_per_angstrom": 0.057}, "structure_from_the_learned_potential": {"cubic_cell_side_angstrom": 10.221, "positions_angstrom": {"Al": [[2.859, 4.602, 4.978], [9.914, 9.819, 6.428]], "O": [[9.528, 5.75, 5.651], [8.045, 2.434, 8.343], [9.92, 4.147, 7.962], [8.194, 5.227, 0.962], [8.615, 8.591, 0.229], [6.299, 5.921, 2.742], [8.876, 2.925, 5.721], [2.059, 4.692, 3.412], [2.635, 0.559, 3.384], [7.761, 1.378, 0.947], [4.054, 8.077, 7.183], [3.998, 1.35, 5.807], [8.194, 3.926, 3.237], [9.895, 6.756, 9.018], [1.539, 3.892, 5.857], [6.717, 4.676, 8.451], [5.624, 6.152, 6.655], [4.4, 3.887, 5.107], [5.118, 8.351, 2.244], [6.218, 3.524, 1.676], [0.994, 9.626, 10.151], [5.871, 9.453, 5.564], [2.725, 0.204, 8.078], [3.521, 8.769, 9.777], [0.996, 0.372, 5.424], [7.884, 7.745, 4.931], [5.763, 2.461, 9.622], [2.455, 3.111, 8.627], [0.236, 2.035, 3.566], [2.703, 3.814, 0.988], [2.405, 6.568, 8.645], [7.455, 7.247, 8.308], [6.275, 9.903, 9.087], [2.837, 1.219, 0.248], [0.121, 8.102, 5.949], [10.152, 1.425, 7.531], [0.501, 2.587, 0.114], [6.067, 1.933, 4.386], [4.645, 7.232, 4.434], [5.352, 0.961, 1.628], [0.206, 9.743, 2.905], [2.947, 6.108, 5.898], [5.816, 2.563, 7.019], [8.437, 0.046, 5.504], [9.27, 9.276, 8.066], [7.168, 9.822, 3.315], [3.752, 6.085, 2.106], [9.941, 6.922, 3.413], [5.069, 6.7, 9.179], [1.17, 5.929, 1.235]], "Si": [[2.155, 2.684, 10.139], [1.075, 0.605, 3.761], [3.682, 7.473, 8.766], [6.258, 2.096, 0.929], [7.314, 9.254, 4.851], [9.275, 2.821, 7.262], [8.801, 7.95, 8.907], [2.475, 10.066, 9.65], [4.36, 6.918, 5.994], [9.431, 7.203, 4.917], [7.243, 4.707, 2.159], [2.447, 5.151, 1.881], [4.977, 6.867, 2.851], [6.248, 6.196, 8.16], [5.115, 2.527, 5.521], [6.534, 3.083, 8.369]], "Y": [[4.996, 10.202, 7.496], [9.942, 4.77, 10.124], [10.131, 4.208, 4.219], [4.707, 0.144, 3.603], [2.055, 1.929, 6.821], [0.2, 8.061, 1.591], [6.514, 9.366, 0.885], [9.414, 0.768, 9.691], [0.933, 5.929, 7.189], [8.204, 1.664, 3.775]]}}, "structure_relaxed_by_dft": {"cubic_cell_side_angstrom": 10.221, "positions_angstrom": {"Al": [[2.852, 4.594, 4.961], [9.888, 9.818, 6.413]], "O": [[9.538, 5.744, 5.653], [8.07, 2.5, 8.378], [9.978, 4.148, 7.947], [8.193, 5.19, 0.949], [8.61, 8.602, 0.228], [6.319, 5.951, 2.682], [8.888, 2.926, 5.736], [2.061, 4.698, 3.399], [2.642, 0.675, 3.451], [7.746, 1.386, 0.911], [4.028, 8.026, 7.198], [4.052, 1.391, 5.903], [8.162, 3.94, 3.247], [9.907, 6.776, 9.011], [1.526, 3.876, 5.827], [6.735, 4.735, 8.544], [5.634, 6.147, 6.687], [4.403, 3.908, 5.088], [5.093, 8.361, 2.274], [6.201, 3.519, 1.667], [0.98, 9.601, 10.139], [5.835, 9.427, 5.496], [2.714, 0.185, 8.081], [3.507, 8.75, 9.787], [0.953, 0.396, 5.433], [7.869, 7.746, 4.894], [5.764, 2.474, 9.588], [2.481, 3.055, 8.64], [0.182, 2.005, 3.525], [2.744, 3.784, 0.993], [2.424, 6.501, 8.69], [7.466, 7.287, 8.294], [6.235, 9.889, 9.08], [2.812, 1.175, 0.273], [0.081, 8.11, 5.919], [10.153, 1.447, 7.576], [0.514, 2.594, 0.13], [6.037, 1.948, 4.377], [4.646, 7.116, 4.439], [5.338, 0.966, 1.577], [0.31, 9.677, 2.92], [2.935, 6.078, 5.923], [5.911, 2.701, 6.978], [8.401, 0.042, 5.509], [9.262, 9.291, 8.063], [7.186, 9.866, 3.301], [3.758, 6.089, 2.072], [9.9, 6.874, 3.399], [5.09, 6.74, 9.218], [1.185, 5.895, 1.224]], "Si": [[2.173, 2.653, 10.158], [1.068, 0.621, 3.773], [3.666, 7.443, 8.802], [6.25, 2.106, 0.892], [7.301, 9.253, 4.816], [9.29, 2.836, 7.275], [8.817, 7.967, 8.911], [2.459, 10.043, 9.646], [4.353, 6.87, 6.008], [9.407, 7.181, 4.908], [7.233, 4.694, 2.146], [2.467, 5.124, 1.869], [4.979, 6.859, 2.843], [6.256, 6.233, 8.19], [5.131, 2.569, 5.542], [6.564, 3.145, 8.375]], "Y": [[4.975, 10.126, 7.465], [9.94, 4.764, 10.11], [10.125, 4.21, 4.204], [4.705, 0.202, 3.576], [2.064, 1.926, 6.834], [0.21, 8.026, 1.61], [6.506, 9.37, 0.865], [9.425, 0.784, 9.7], [0.941, 5.929, 7.174], [8.177, 1.685, 3.816]]}}, "run_times": ["a learned potential's quench at 7 K/ps in LAMMPS, 4 melts to a run, 4 runs (397 to 402 atoms): 2,806 to 2,840 s each on 4 vCPUs (Intel Xeon).", "a learned potential's quench of 6 small cells in LAMMPS (78 atoms): 234 s on 4 vCPUs (AMD EPYC).", "r²SCAN relaxation, 6 runs (78 to 83 atoms): 35 to 62 s each on 16 vCPUs (Intel Xeon).", "r²SCAN single point, 6 runs (78 to 83 atoms): 8 to 22 s each on 16 vCPUs (Intel Xeon).", "HSE06 single point, 6 runs (78 to 83 atoms): 19 to 36 s each on 16 vCPUs (Intel Xeon)."]}